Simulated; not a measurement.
{"capacitor": "A film of polar (Pca2₁) Hf₀.₅Zr₀.₅O₂ (001), 8 cation planes thick, at the polar bulk's lattice, between W(110) electrodes, polarised upwards, with one added H atom in the bottom electrode", "model": "It's a periodic stack at 0 K, which starts as one domain with abrupt, coherent interfaces, though the search may move their outermost anions. One slab of the electrode joins the film's top to the next image's bottom, which shorts the capacitor. The cell's area is 79.2 Å², each plane has 6 of the film's cations, and the electrodes are strained onto it. The alloy is one ordered arrangement, with the same composition in every layer, so its gap can differ from a random alloy's. Unless a change is named, the film starts stoichiometric, with each face ending in half of a plane of O, one for each outermost cation. Polarisation is counted from the cubic fluorite's, with every O kept between its two planes of cations.", "method": "Plane-wave PAW DFT in VASP 6.6.1 at 520 eV, with 2 irreducible k-points, Gaussian smearing of 0.15 eV and no spin. For each face the learned potential PET-MAD proposed structures, from a basin-hopping search of the registry and the outermost atoms' places, at one orientation of the electrode. Where it found several low ones, they were ranked by three DFT steps each, in a film of 6 cation planes whose middle was held as in the bulk. The whole stack's atoms and its third cell vector were then relaxed in r²SCAN+rVV10, with PET-MAD proposing the steps. Every other method is a single point on that structure. In that relaxed stack PET-MAD tried 24 places for the atom. After three DFT steps its best starts had 0.00 eV and 0.06 eV (where the defect left its sort of site) over the one that was relaxed in r²SCAN+rVV10, as a neutral cell. The defect repeats every 79 Å² (1.3×10¹⁴ cm⁻²), with its nearest image 5.2 Å away. A defect can trade electrons with the electrodes, and a charged one is then a sheet of charge, which can cost more than a dilute one would. The H comes from H₂ at 0 K, with no zero-point energy or correction of the molecule's binding. Where atoms took each other's sites, the defect is given where it ended. The bands' shifts are those of the electrostatic potential at the cations. A barrier is the distance from the Fermi level to the film's band edge, extrapolated to its outermost cations along the straight line of the electrostatic potential at its middle's atoms, whose slope is the field. In a polar (001) fluorite that line is fitted with a tail from each face, which falls to 31% a plane, so its field is the one that the middle would have without the faces' distortions. r²SCAN+rVV10's edges are those of a crystal that repeats the film's middle, on a Γ-centred mesh and without spin–orbit coupling. A layer's offset is null where it lacks a fifth or more of the bulk's anions.", "known_errors": "These energies have no measured values to be checked against. Faces of nearly the same energy can have very different barriers, and the search can miss a lower one. Between HfO₂, Hf₀.₅Zr₀.₅O₂ and ZrO₂ on one electrode, beyond the usual shift between those films, 30% of the barriers differed by over 0.25 eV (14% of their mean), and the worst by 2.5 eV, which can reverse the change on switching. So such a difference may come from the face that was found, and not from the film or electrode.", "numerical_checks": "The relaxation took 5 DFT points, and left a largest force of 0.039 eV/Å. A single point with spin ended with no moment over 0.05 µB.", "the_film's_bulk": {"lattice": "stress-free", "atoms_in_its_cell": 12, "that_cell's_r²SCAN+rVV10_edges_A": [5.245, 5.035, 5.057], "angles_deg": [90.0, 90.0, 90.0], "gaps_eV": {"r²SCAN+rVV10": 4.59, "PBEsol": 4.03, "LDA": 3.97, "RPBE": 4.14, "TASK": 5.33, "HSE06": 5.75}, "the_polar_phase's_r²SCAN+rVV10_polarisation_across_the_film_uC_per_cm2": 54.7, "its_PBEsol_optical_permittivity": 5.22}, "the_electrodes": {"crystal": "bcc W", "face": "W(110)", "r²SCAN+rVV10_bulk_a_b_c_A": [3.153, 3.153, 3.153], "principal_strains_to_fit_the_film_percent": [2.1, 0.3], "atomic_planes": 5, "atoms_in_its_first_plane": {"W": 11}}, "energy_to_make_it_eV": {"r²SCAN+rVV10": 0.55, "PBEsol": 0.43, "LDA": 0.25, "RPBE": 0.82, "the_methods_agree_in_sign": "yes", "PBEsol_on_a_finer_k-mesh": 0.38}, "without_the_defect": {"outcome": "It stays polar, with 107% of the bulk's polarisation across its middle.", "r²SCAN+rVV10_barriers_at_the_bottom_and_top_eV": {"for_electrons": [1.56, 2.04], "for_holes": [3.06, 2.58]}, "r²SCAN+rVV10_upward_field_MV_per_cm": 2.7}, "r²SCAN+rVV10_surroundings": {"the_moved_or_added_atom": {"height_above_the_bottom_cation_plane_A": -3.33, "its_nearest_atoms_A": "W 1.84; W 1.88; W 1.90; W 1.96; O 2.38; W 2.69; O 2.74; W 2.79", "Bader_charge_e": -0.48, "depth_past_the_electrode's_first_plane_of_metal_A": 0.53}, "electrons_that_the_electrode's_own_atoms_gain_at_the_bottom_and_top_by_Bader": [-0.44, -0.02], "cation_planes_from_the_bottom": {"height_A": [0.0, 2.5, 5.03, 7.56, 10.08, 12.6, 15.11, 17.6], "cations'_offset_above_their_layer's_anions_A": [null, 0.29, 0.31, 0.31, 0.31, 0.32, 0.32, null], "that_offset_in_the_bulk_A": [0.29, 0.29, 0.29, 0.29, 0.29, 0.29, 0.29, 0.29], "states_at_the_Fermi_level_per_eV_and_cation": [0.098, 0.0057, 0.0003, 2.3e-05, 5.1e-05, 0.00061, 0.0082, 0.21], "cations'_mean_Bader_charge_e": [2.45, 2.67, 2.67, 2.67, 2.67, 2.67, 2.66, 2.28], "that_offset_without_the_defect_A": [null, 0.29, 0.31, 0.31, 0.31, 0.32, 0.32, null], "the_defect's_shift_of_the_bands_against_the_Fermi_level_eV": [-0.02, -0.01, -0.01, -0.01, 0.0, 0.0, 0.0, 0.0]}}, "r²SCAN+rVV10_structure": {"formula": "O96Hf24Zr24W55H1", "cell_A": [[5.245, 0.0, 0.0], [0.005, 15.105, 0.0], [-0.348, 3.622, 31.763]], "only_these_atoms_are_printed": "those within 4.5 Å of the defect", "atoms_x_y_z_A": "W 4.89 10.03 -7.22; W 2.51 8.66 -7.21; W 0.11 7.28 -7.19; W 1.07 9.36 -5.05; W 3.45 10.70 -5.00; W 4.39 5.22 -4.98; W 1.55 6.59 -4.98; W 0.60 12.12 -4.97; W 3.91 7.94 -4.97; H 0.83 8.59 -3.33; W 2.12 11.35 -2.93; W 0.64 4.54 -2.92; W 4.91 10.10 -2.85; W 2.98 5.80 -2.72; W 2.56 8.48 -2.72; W 4.41 12.67 -2.70; W 5.24 7.04 -2.68; O 1.34 10.01 -1.50; O 4.17 8.76 -1.36; Zr 2.53 7.55 0.05; Hf 5.11 10.03 0.10; O 0.75 6.63 0.61"}, "run_times": ["r²SCAN+rVV10 relaxation of the film's bulk crystal in VASP (12 atoms): 974 s on 32 vCPUs (AMD EPYC).", "r²SCAN+rVV10, PBEsol, LDA, RPBE, TASK band edges of the film's bulk crystal in VASP (12 atoms): 110 s on 32 vCPUs (AMD EPYC).", "HSE06 band edges of the film's bulk crystal in VASP (12 atoms): 2,856 s on 32 vCPUs (AMD EPYC).", "r²SCAN+rVV10 Berry phases and PBEsol optical permittivity of the film's bulk crystal in VASP (12 atoms): 1,084 s on 32 vCPUs (AMD EPYC).", "r²SCAN+rVV10 relaxation of an electrode's bulk crystal in VASP (2 atoms): 181 s on 16 vCPUs (AMD EPYC).", "r²SCAN+rVV10 relaxation and single points of a molecule in VASP (2 atoms): 117 s on 16 vCPUs (AMD EPYC).", "search for an interface's structure with the learned potential PET-MAD, 2 runs (127 atoms): 578 to 656 s each on 32 vCPUs (Intel Xeon).", "first relaxation of a capacitor with the learned potential PET-MAD, 8 runs (163 to 199 atoms): 20 to 67 s each on 8 vCPUs (AMD EPYC).", "r²SCAN+rVV10 relaxation of a capacitor in VASP, with steps from PET-MAD, 11 runs (163 to 200 atoms): 1,349 to 3,618 s each on 32 vCPUs (AMD EPYC, Intel Xeon).", "search for a defect's site with the learned potential PET-MAD (199 atoms): 132 s on 32 vCPUs (AMD EPYC).", "r²SCAN+rVV10 single point of a capacitor in VASP, with Bader charges by critic2, 2 runs (199 to 200 atoms): 1,699 to 2,313 s each on 32 vCPUs (AMD EPYC, Intel Xeon).", "PBEsol, LDA, RPBE single points of a capacitor in VASP, 2 runs (199 to 200 atoms): 1,372 to 1,621 s each on 32 vCPUs (AMD EPYC, Intel Xeon).", "PBEsol single point of a capacitor in VASP, 2 runs (199 to 200 atoms): 2,371 to 2,415 s each on 32 vCPUs (AMD EPYC, Intel Xeon).", "r²SCAN+rVV10 single point of a capacitor with spin in VASP, 2 runs (199 to 200 atoms): 2,469 to 3,464 s each on 32 vCPUs (AMD EPYC).", "tighter r²SCAN+rVV10 single point of a capacitor with spin in VASP (199 atoms): 4,264 s on 32 vCPUs (AMD EPYC).", "TASK single point of a capacitor in VASP (199 atoms): 2,053 s on 32 vCPUs (AMD EPYC).", "r²SCAN+rVV10 band edges and Berry phase of a crystal that repeats the film's middle in VASP (12 atoms): 81 s on 32 vCPUs (AMD EPYC)."]}